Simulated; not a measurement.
{"formula": "Zr3SnS", "space_group": "Pnma", "property": "Bader charges", "method": {"name": "r²SCAN, with Bader's analysis of the density", "program": "our DFT code", "known_error": "In our tests on over 100 crystals, our DFT code's and VASP's mean charges of an element differed by 0.01 e in the median, and by about 0.3 e at most, in perchlorates, where our DFT code's match a calculation with all the electrons."}, "notes": ["Sites are numbered by element in the order of the structure's list, and are given only where an element's atoms differ by 0.05 e or more.", "A Bader charge is not an oxidation state: in a salt it's usually smaller, and in an alloy it also counts how the atoms share the space.", "Our own script averages the atoms' charges, and gives any maximum of the density on a bond between two like atoms of a non-metal or metalloid to those atoms.", "Electrons between the atoms, as in an electride, count as an atom's unless the density has a maximum there.", "The values leave out spin–orbit coupling."], "structure": {"cell": {"a": 8.195, "b": 3.755, "c": 13.5}, "sites": [["Zr", "4c", 0.0254, 0.25, 0.1137], ["Zr", "4c", 0.1545, 0.25, 0.5056], ["Zr", "4c", 0.3039, 0.25, 0.7801], ["Sn", "4c", 0.4194, 0.25, 0.1726], ["S", "4c", 0.1605, 0.25, 0.9446]], "relaxed_in": "r²SCAN", "starting_structure": "a guess, made by putting other elements into another crystal's structure, and relaxing or resizing it with learned potentials"}, "values": {"mean_charges_e": {"Zr": 1.14, "Sn": -1.69, "S": -1.74}, "charges_of_unlike_sites_e": {"Zr1": 1.18, "Zr2": 1.13, "Zr3": 1.12}, "mean_basin_volumes_Å3": {"Zr": 17.4, "Sn": 30.7, "S": 20.9}}, "ground_state": {"method": "r²SCAN", "program": "our DFT code", "energy_above_hull_meV_per_atom": 5, "magnetic_order": "none"}, "run_times": {"this_property": ["Our DFT code, r²SCAN single point with Bader charges (20 atoms, 210 k-points): 31 s on 16 vCPUs (Intel Xeon)."]}}